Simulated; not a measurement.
{"reaction": "Al(CH3CH(CH3)O)(CH3)2 + Si(O)(OSiH3)2 → Al(OSi(OSiH3)2(OCH(CH3)2))(CH3)2", "site": "Si(O)(OSiH3)2 stands for a silanone, which is an Si=O. The surface is silica.", "what": "Addition across Si=O. It breaks Al–O, and makes Al–O and Si–O.", "abbreviations": {"CH3CH(CH3)O": "isopropoxide"}, "about": "In area-selective deposition, unwanted growth often starts at a few sites or flaws of the surface that should stay bare. This is one first reaction at such a site, of a precursor, a fragment of one, an inhibitor, a co-reactant or a by-product. The second reactant is a small molecule that stands for one site of a surface, and its other groups only cap the bonds that would go on into the solid. It's free in the gas, so it lacks the solid's stiffness, crowding and neighbouring sites, and a cap that bends round and binds can set a value or a trend. Each molecule is taken as a monomer, though some dimerise, as many of Al's do. The entropies and rates are those of two free molecules, so they don't give a chance of sticking to a surface. The reaction was listed by rule, so the same pair may react faster in another way, and its molecules may never have been made. A complex may be held by a cap, and needn't be the lowest. Formulas show which atoms were joined at the start, and no multiple bonds.", "method": {"program": "PySCF 2.15.1, in Gaussian basis sets with density fitting. Elements beyond Kr have scalar-relativistic core potentials, and lighter ones no relativity.", "search": "The learned potential OrbMol-v2 searched each molecule's shapes, conformers and spins. It sought the path from random guesses with the bonds half made, and by drawing the free molecules together, and followed each saddle down on both sides. Isomers of one complex are taken to interconvert freely.", "structures": "The lowest few forms of each molecule and the lowest path's saddles were relaxed in ωB97X-D3(BJ), in def2-TZVP with def2-SVP on C and H. So were that path's intermediates, and the reactants' complex and the deepest one where the potential binds them by over 34 kJ/mol, in one whole spin. That functional also gave the harmonic vibrations (by finite differences), the dipoles, the Mayer bond orders and the Hirshfeld charges, whose free atoms are spherical, spin-restricted Hartree–Fock ones.", "energies": "Single points on those structures in def2-TZVPD, with no counterpoise correction. ωB97M-V is the main method, and each molecule has the spin that is lowest in it. Open shells are unrestricted, and so is a singlet saddle, pair's complex or molecule with a partly filled d shell, where ωB97X-D3(BJ) finds that lower. Those states were tested for stability only in that functional, from which the others start. The d⁰ molecules of Cr, Ru and Os were tested too, unless a doubt says otherwise, but are taken as open shells only where all four functionals prefer that by 8 kJ/mol or more, since exact exchange favours it. Other singlet molecules are restricted and untested. r²SCAN has no exact exchange, and usually puts barriers too low. Spin–orbit coupling is left out, but for the levels of free O, OH and halogen atoms, which are from separate first-order PBE0 runs in our DFT code.", "thermal_terms": "Ideal gases at 1 bar, of rigid rotors with unscaled harmonic vibrations, each in one conformer. The entropy of modes under about 100 cm⁻¹ is damped by Grimme's formula. All the methods share these terms."}, "known_errors": ["Against measurements on small molecules, ωB97M-V missed three of our five marks. Its reaction enthalpies are off by 7 kJ/mol on average (8%) in 27 cases with no transition metal, which passed, and by 20 (24%) in 14 with one, which missed. Its 16 rates of abstraction are off threefold on average, which passed. Its 12 other rates are off twentyfold, and their changes between like cases by 106%, which missed. The worst are its only two of transition metals: Ti(NMe2)4 with NH3 is ten million times too slow, for no known reason, and Fe(CO)4 with H2, which changes spin, 20,000 times too fast. Its 20 activation energies are off by 7 kJ/mol (42%), which missed. In that order CCSD(T), which lacks that Ti case, is off by 6%, 16%, elevenfold, eightfold and 21%. Four more cases have no calculated rate. Nearly all the rates are of silanes and germanes, and none is of Mo, W, Ru, Rh or Ir, nor of an exchange between centres, a silylation, an addition to an oxo or a transfer of O.", "In 47 random cases with a rate, most of them small, a separate search from other random starts gave one over ten times higher in 1 (2%), by 300,000 times, and over ten times lower in 2.", "DFT refines only the potential's lowest saddle for a stage, unless that fails. ", "No site's model was checked against a measurement on a surface. So a small difference between two sites may be chance."], "molecules": {"Al(CH3CH(CH3)O)(CH3)2": {"spin": "singlet", "reacting_bonds": ["Al–O 1.70 Å, order 1.14"], "charges_e": ["Al +0.61"], "dipole_D": 0.99, "symmetry_number": 1}, "Si(O)(OSiH3)2": {"spin": "singlet", "dipole_D": 2.97, "symmetry_number": 2}, "Al(OSi(OSiH3)2(OCH(CH3)2))(CH3)2": {"search": "This form is from a further search, which drew its ligands' loose donor atoms to the metal. It's 22 kJ/mol under the first search's in ωB97M-V, from which the path was sought.", "spin": "singlet", "reacting_bonds": ["Al–O 1.81 Å, order 0.82", "Si–O 1.70 Å, order 0.86"], "charges_e": ["Al +0.51", "Si +0.59"], "dipole_D": 3.55, "symmetry_number": 1}}, "the_parted_bond_in_the_product": "Al–O 1.99 Å, order 0.40", "reaction_enthalpy_at_298_K_kJ_mol": {"ωB97M-V": -361.4, "PW6B95-D3(BJ)": -363.3, "PBE0-D3(BJ)": -363.5, "r²SCAN-D4": -358.7, "range": "4.8 kJ/mol, 1% of their mean size", "signs": "agree"}, "of_which_zero_point_kJ_mol": 10.2, "reaction_entropy_at_298_K_J_mol_K": -219.5, "ωB97M-V_reaction_free_energy_at_1_bar_kJ_mol": {"100 °C": -279.4, "200 °C": -257.4, "300 °C": -235.6, "400 °C": -214.1}, "paths": [{"whole_spin": "singlet", "tries": 336, "path": "None was found, which doesn't show that the reaction is slow.", "lowest_complexes_found": [{"what": "the reactants' complex", "enthalpy_over_the_free_reactants_at_298_K_kJ_mol": {"ωB97M-V": -237.4, "PW6B95-D3(BJ)": -237.2, "PBE0-D3(BJ)": -238.2, "r²SCAN-D4": -236.0, "range": "2.2 kJ/mol, 1% of their mean size", "signs": "agree"}, "entropy_at_298_K_J_mol_K": -224.2, "parting": ["Al–O 1.88 Å, order 0.56"], "forming": ["Al–O 3.87 Å, order 0.00", "Si–O 1.72 Å, order 0.79"], "other_bonds_between_the_two": ["Al–O 1.90 Å, order 0.58"], "charge_on_the_first_reactants_atoms_e": 0.22}]}], "doubts": ["Some of these results are doubtful; see the notes after them."], "notes_on_the_results": {"doubts": ["In the product the new group has bent back and binds the metal again (Al–O 1.99 Å, order 0.40), which lowers its enthalpy and entropy. A surface may not allow that, unless it's by a neighbouring group of the site itself.", "In the product the parted bond is only 0.29 Å longer than it was, so some of it remains, as a bridge or as in a σ complex."]}, "run_times": ["search over shapes, conformers and spins, with the learned potential OrbMol-v2, 2 runs (12 to 20 atoms): 47 to 70 s each on 4 vCPUs (AMD EPYC).", "ωB97X-D3(BJ) relaxations and vibrations, and single points in four functionals, in PySCF, 2 runs (12 to 20 atoms): 532 to 726 s each on 8 vCPUs (AMD EPYC).", "search over shapes, conformers and spins, with the learned potential OrbMol-v2 (32 atoms): 189 s on 16 vCPUs (AMD EPYC).", "ωB97X-D3(BJ) relaxations and vibrations, and single points in four functionals, in PySCF, 2 runs (32 atoms): 3,108 to 3,299 s each on 32 vCPUs (AMD EPYC, Intel Xeon).", "search for a reaction's path, with the learned potential OrbMol-v2, 2 runs (32 atoms): 1,577 to 2,327 s each on 16 vCPUs (AMD EPYC).", "ωB97X-D3(BJ) relaxation of a complex, its vibrations, and single points in four functionals, in PySCF (32 atoms): 2,645 s on 32 vCPUs (AMD EPYC).", "search for forms with a further donor on the metal, with the learned potential OrbMol-v2 (32 atoms): 111 s on 8 vCPUs (Intel Xeon)."]}